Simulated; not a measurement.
{"formula": "CaFeIrC2", "space_group": "Cm", "property": "altermagnetism and spin splitting", "method": {"name": "r²SCAN", "program": "dft", "known_error": "Its classing of a given order agreed with a second analysis for all 137 antiferromagnets in our tests, so it is as sure as the calculated order and structure."}, "notes": ["These values belong to the calculated collinear order, which may well not be the real one, and another order would have others.", "The values leave out spin–orbit coupling.", "The remaining notes are on the crystal's structure and ground state.", "r²SCAN can give a metal moments that are too large, or that the real one lacks, and can choose the wrong order."], "caution": "The crystal's structure or ground state is in some doubt; see the notes after the results.", "values": {"is_altermagnet": false, "largest_spin_moment_within_a_sphere_μB": 1.09}, "structure": {"cell": {"a": 10.788, "b": 3.521, "c": 3.713, "beta": 107.14}, "sites": [["Ca", "2a", 0, 0, 0], ["Fe", "2a", 0.2337, 0, 0.7317], ["Ir", "2a", 0.7583, 0, 0.2496], ["C", "2a", 0.3446, 0, 0.2301], ["C", "2a", 0.6631, 0, 0.6421]], "relaxed_in": "r²SCAN", "starting_structure": "a guess, made by putting other elements into a structure that a learned potential had relaxed, and scaling its cell"}, "ground_state": {"method": "r²SCAN", "program": "dft", "energy_above_hull_meV_per_atom": 395, "magnetic_order": "antiferromagnetic"}, "notes_on_the_results": {"notes": ["In the calculated order, spins are parallel out to 3.52 Å, and opposed in all of the Fe–Fe pairs at 3.71 Å and in all at 5.12 Å. The real crystal's pattern can be another.", "It isn't an altermagnet, since a translation takes one spin's atoms to the other's, which makes the two spins' bands the same at every k-point. None of the orders that were searched is one.", "The remaining notes are on the crystal's structure and ground state.", "The crystal's relaxation began in space group I-4m2 with 5 atoms in the primitive cell, and didn't keep that symmetry.", "Against the structure on which the magnetic orders were first compared, the lowest one's relaxation strains the crystal by up to 4.1% and shifts atoms by up to 0.31 Å."]}}